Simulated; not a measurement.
{"series": "Local modes of Si_Hf–Si_Hf(-2) across hosts", "what_changes": "the host", "about": "These values are gathered from the members' own records, and the series may have further members that aren't given here. A pair of members is compared in the methods that have both. The methods disagree on it if two put it in opposite orders, each by more than any stated margin, and it's otherwise too close to tell if one is within that margin. Signs are counted likewise. A percentage is null where the mean size is within the margin. Agreement between methods doesn't show that they're right.", "quantities": [{"quantity": "the harmonic wavenumber of the highest local vibrational mode of the defect's light atoms and their neighbours, in cm⁻¹", "methods_and_checks": ["Plane-wave PAW DFT in VASP, by finite displacements, in cells of 64 to 224 sites. Each method relaxes the defect itself, on one fixed lattice. A mode counts as local only outside the host's phonon bands, so a defect with none may still vibrate faster than one whose mode lies in a gap between them. Another method's value is for the mode that is highest in r²SCAN, though it may not be that method's own highest. It's r²SCAN's value times their ratio, which may be from a smaller cell or fewer k-points. A small v is a vacancy. For modes of heavier atoms, r²SCAN passed a check against 45 measured lines in semiconductors, with none in an oxide. It found no mode for one. Its harmonic values of the rest were 2.0% off on average and 9% at worst, and its changes between defects in one host were 8% off, with the right sign in 269 of the 270 that were over 3%. HSE06 was about 2% off, and PBEsol and RPBE 3 to 4% too low."], "members": [{"member": "monoclinic HfO₂", "note": "In r²SCAN it lies 11% above the host's phonon bands. The light atom with the largest share is Si (17%), which is nearest to O at 1.65 Å and O at 1.66 Å.", "r²SCAN": 910.0, "HSE06": 913.0, "PBEsol": 871.0, "RPBE": 867.0}, {"member": "polar orthorhombic HfO₂", "note": "In r²SCAN it lies 22% above the host's phonon bands. The light atom with the largest share is Si (36%), which is nearest to O at 1.63 Å and O at 1.66 Å.", "r²SCAN": 963.0, "HSE06": 964.0, "PBEsol": 921.0, "RPBE": 943.0}], "agreement": {"margin": 10.0, "all methods": {"on_each_member's_sign": {"agree": 2, "disagree": 0}, "on_each_pair's_order": {"agree": 1, "disagree": 0}}, "HSE06 against r²SCAN": {"on_each_member's_sign": {"agree": 2, "disagree": 0}, "on_each_pair's_order": {"agree": 1, "disagree": 0}, "mean_difference": 2.0, "mean_absolute_difference_as_percent_of_the_mean_size": 0.2, "mean_absolute_difference_in_changes_between_members_as_percent_of_their_mean_size": 3.8}, "PBEsol against r²SCAN": {"on_each_member's_sign": {"agree": 2, "disagree": 0}, "on_each_pair's_order": {"agree": 1, "disagree": 0}, "mean_difference": -40.5, "mean_absolute_difference_as_percent_of_the_mean_size": 4.3, "mean_absolute_difference_in_changes_between_members_as_percent_of_their_mean_size": 5.7}, "RPBE against r²SCAN": {"on_each_member's_sign": {"agree": 2, "disagree": 0}, "on_each_pair's_order": {"agree": 1, "disagree": 0}, "mean_difference": -31.5, "mean_absolute_difference_as_percent_of_the_mean_size": 3.4, "mean_absolute_difference_in_changes_between_members_as_percent_of_their_mean_size": 43.4}}}]}